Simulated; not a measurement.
{"property": "binding of a point defect to a dislocation", "host": "Ir", "host_structure": "fcc", "dislocation": "1/2⟨110⟩ edge dislocation", "burgers_vector": "1/2⟨110⟩, 2.71 Å long", "line": "⟨112⟩", "glide_plane": "{111}", "defect": "Bi in place of Ir", "series": ["Substitutes for Ir, and its vacancy, at the 1/2⟨110⟩ edge dislocation in Ir, by defect", "Bi in place of Ir at the dislocations of Ir, by dislocation", "Substitutional Bi at the 1/2⟨110⟩ edge dislocation in fcc elements, by host"], "definition": "The defect's energy in the perfect crystal less that at its best place found at the core, each over the same cell without it, so that a positive value means attraction. The defect is defined by the atoms added and removed, and may take any shape.", "cell": "A periodic cell of 744 atoms, 9.4 Å long along the line, has two straight dislocations of opposite sign. Each lies 24 Å from the nearest other, and the cell was strained to cancel its mean normal stresses across the line, which leaves shear stresses of up to 1.7 GPa. Like dislocations repeat every 42 Å on a glide plane, which makes a split or spread core narrower than a lone one. One dislocation takes the defect.", "method": "Plane-wave PAW DFT in our DFT code, at 0 K, with no vibrations or spin–orbit coupling. Every run has a cutoff of 330 eV (the middle of its fade, and below the program's default for many elements), with our DFT code's larger frozen core for Ir, and Gaussian smearing of 0.25 eV. PBEsol relaxed the structures, at its own lattice. The values in r²SCAN and RPBE are single points on those, scaled to each one's own volume. Each supercell's energy follows our DFT code's search for lower electronic states, magnetic ones included. The reference is a perfect supercell of 288 atoms with the same length along the line. Forces are under 0.02 eV/Å, with the atoms over 11 Å across the line from the defect held, on a 1×1×2 k-mesh that is shifted by a quarter step. Half-shifted meshes of 2×2×7 and 3×3×7 in the two cells, run from the same moments with no new search, change PBEsol's binding by -0.08 eV, which is added to each method's value. They also decide between places within 0.08 eV.", "search": "At the core the learned potential PET-MAD made 47 relaxations, from unlike sites and from random leaps. DFT relaxed 5 structures: the lowest of those and some sites picked for their strain or bonding. The perfect crystal was searched likewise, with 1 in DFT.", "known_errors": "This kind of calculation narrowly missed its check against measurements. r²SCAN gave 9 of 13 bindings within a factor of 1.5 (median error 18%), while H in Al, N in Fe, O in Ta and Ag in Al were 36 to 70% too weak. Differences between like cases had 13 of 16 signs right, but a median error of 53%, where 50% was allowed. That covers only the hosts Al, Fe, Ni, Cu, Ag, Ta and W. In a test with embedded-atom potentials, this cell bound a vacancy 16% more strongly in Al and 26% more strongly in Cu than a cell over twice as wide. In 5 DFT repeats, a line at least half as long again changed the binding by 0.015 eV (3%) on average. In 11 random cases, a search twice as wide and from another seed changed none by over 0.03 eV (3%). On nine bindings in Al, Cu, Mo and W, eight of them in smaller cells, r²SCAN in VASP differed by 0.012 eV (2%) on average, and by at most 0.035 eV (9%). On 27 in Al, Nb and Ta it differed by 0.029 eV (4%) on average, and most for Fe, whose moments differed too: by 0.12 eV (14%) in Ta, and by 0.23 eV in Nb, where our DFT code found no binding. In 58 tests of r²SCAN, PBEsol and RPBE on small cells, these settings gave forces within 0.5% of those at 600 eV with the default cores.", "binding_energy_eV": {"PBEsol": 2.5, "r²SCAN": 2.9, "RPBE": 2.61}, "agreement": "All find attraction. They span 0.40 eV, or 15% of their mean size.", "by_place": {"about": "PBEsol's binding at each unlike place that it relaxed, on the relaxations' mesh, plus the finer meshes' change of the best place's binding. So the other rows can be 0.1 eV off.", "columns": ["x from the core's middle (Å)", "y", "the clean site's volume (% over the crystal's)", "nearest atoms", "binding (eV)"], "rows": [[-1.6, 1.4, 6.9, "12 Ir at 2.72–3.39 Å", 2.5], [-3.1, 1.4, 8.3, "12 Ir at 2.71–3.31 Å", 2.1], [-4.1, -0.8, -2.1, "11 Ir at 2.62–2.96 Å", 0.15], [18.2, -0.3, 0.0, "12 Ir at 2.77–2.81 Å", -0.01, "between the dislocations"], [3.7, -3.2, -3.4, "12 Ir at 2.65–2.86 Å", -0.46]]}, "structures_in_PBEsol": {"about": "Of the main states. Atoms are given in Å from the guest, with z along the line, and at the core y normal to {111}. The crystal's nearest neighbours are 2.71 Å apart. A Löwdin charge depends on its basis, and suits only a comparison of the two places.", "clean_core": {"atoms_unlike_the_crystal's_by_common_neighbour_analysis_in_4.69_ang_of_line": {"hcp": 8, "other": 9}}, "at_the_core": {"ang_from_the_core's_middle": 2.1, "side": "away from the extra half-plane (stretched)", "clean_site's_Voronoi_volume_percent_over_the_crystal's": 6.9, "nearest_atoms": "12 Ir at 2.72–3.39 Å", "ang_off_its_site": 0.09, "host_atoms_that_moved_over_0.3_bonds": 0, "Lowdin_charge_e": 0.02, "moment_added_to_the_cell_muB": 0.0, "atoms": ["Bi 0.00 0.00 0.00", "Ir 0.08 -2.46 -1.15", "Ir 1.78 2.01 0.53", "Ir -1.78 2.07 0.50", "Ir -0.06 1.85 -2.10", "Ir -1.93 -0.14 2.16", "Ir 1.89 -0.15 2.23", "Ir -1.19 -2.46 1.21", "Ir 1.33 -2.49 1.20", "Ir 1.94 -0.14 -2.55", "Ir -2.05 -0.11 -2.65", "Ir 3.35 -0.11 -0.24", "Ir -3.38 -0.03 -0.30", "Ir -0.04 1.84 2.95", "Ir -2.45 -2.33 -1.15", "Ir 2.59 -2.42 -1.17", "Ir 0.06 -1.81 3.45"]}, "in_the_perfect_crystal": {"nearest_atoms": "12 Ir at 2.77–2.79 Å", "ang_off_its_site": 0.0, "host_atoms_that_moved_over_0.3_bonds": 0, "Lowdin_charge_e": 0.1, "moment_added_to_the_cell_muB": 0.0, "atoms": ["Bi 0.00 0.00 0.00", "Ir -1.39 0.00 -2.40", "Ir 1.39 0.00 2.40", "Ir -1.39 0.00 2.40", "Ir 1.39 0.00 -2.40", "Ir 1.39 -2.27 -0.80", "Ir -1.39 2.27 0.80", "Ir 0.00 2.27 -1.61", "Ir 0.00 -2.27 1.61", "Ir -1.39 -2.27 -0.80", "Ir 1.39 2.27 0.80", "Ir 2.79 0.00 0.00", "Ir -2.79 0.00 0.00", "Ir 0.00 -2.21 -3.12", "Ir 0.00 2.21 3.12", "Ir 2.71 -2.21 1.56", "Ir -2.71 2.21 -1.56", "Ir 2.71 2.21 -1.56", "Ir -2.71 -2.21 1.56"]}}, "run_times": ["PBEsol relaxation of the host alone in the dipole's cell, with a search for lower electronic states, in our DFT code (744 atoms): 332 s on one H200.", "a search of a defect's sites and shapes, with the learned potential PET-MAD, 2 runs (288 to 744 atoms): 129 to 258 s each on 16 vCPUs (Intel Xeon).", "PBEsol relaxation of the defect in the dipole's cell, with a search for lower electronic states, in our DFT code, 5 runs (744 atoms): 297 to 350 s each on one H100.", "PBEsol relaxation of the host after the guest has left, in the dipole's cell, with a search for lower electronic states, in our DFT code (744 atoms): 347 s on one H100.", "PBEsol single point of the host alone in the dipole's cell, on a finer mesh, in our DFT code (744 atoms): 432 s on one H100.", "PBEsol single point of the defect in the dipole's cell, on a finer mesh, in our DFT code (744 atoms): 409 s on one H100.", "r²SCAN single point of the defect in the dipole's cell, with a search for lower electronic states, in our DFT code (744 atoms): 422 s on one H100.", "r²SCAN single point of the host alone in the dipole's cell, with a search for lower electronic states, in our DFT code (744 atoms): 437 s on one H100.", "RPBE single point of the defect in the dipole's cell, with a search for lower electronic states, in our DFT code (744 atoms): 264 s on one H100.", "RPBE single point of the host alone in the dipole's cell, with a search for lower electronic states, in our DFT code (744 atoms): 259 s on one H100.", "PBEsol relaxation of the host alone in the perfect supercell, with a search for lower electronic states, in our DFT code (288 atoms): 1,248 s on 16 vCPUs (AMD EPYC).", "PBEsol relaxation of the defect in the perfect supercell, with a search for lower electronic states, in our DFT code (288 atoms): 1,656 s on 16 vCPUs (Intel Xeon).", "PBEsol single point of the host alone in the perfect supercell, on a finer mesh, in our DFT code (288 atoms): 49 s on one H200.", "PBEsol single point of the defect in the perfect supercell, on a finer mesh, in our DFT code (288 atoms): 92 s on one H100.", "r²SCAN single point of the defect in the perfect supercell, with a search for lower electronic states, in our DFT code (288 atoms): 2,278 s on 16 vCPUs (AMD EPYC).", "r²SCAN single point of the host alone in the perfect supercell, with a search for lower electronic states, in our DFT code (288 atoms): 2,017 s on 16 vCPUs (AMD EPYC).", "RPBE single point of the defect in the perfect supercell, with a search for lower electronic states, in our DFT code (288 atoms): 1,093 s on 16 vCPUs (AMD EPYC).", "RPBE single point of the host alone in the perfect supercell, with a search for lower electronic states, in our DFT code (288 atoms): 1,355 s on 16 vCPUs (AMD EPYC)."]}